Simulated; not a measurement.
{"title": "Rh dissolved in IrAl", "series": ["Guests in IrAl, on the Al site", "Guests in IrAl, on the Ir site", "Rh in intermetallic compounds, on a host atom's site"], "method": "Plane-wave PAW DFT in our DFT code, in a neutral periodic cell of the ideal crystal, of fixed size, at 0 K, with no zero-point energy or spin–orbit coupling. The learned potential PET-OMat-S 1.0 proposed starting structures, and gives none of the values. r²SCAN relaxed them with quicker settings: a 2×2×2 k-mesh, a smearing of 0.2 eV, coarser grids, larger cores for a host's late metals, and plane waves that fade out around 390 eV. r²SCAN's energies are single points at those structures, on a 5×5×5 mesh (interpolated from a coarser one) with that cutoff at 570 eV and a search for lower electronic and magnetic states, and are extrapolated from a smearing of 0.1 eV to none. PBEsol, RPBE and optB86b-vdW gave single points on the coarse mesh, with spin only where r²SCAN has moments and with those structures stretched to each one's own lattice, and take r²SCAN's correction for the mesh.", "definitions": "A solution energy is that of putting one guest atom in the crystal, and is positive where that costs energy. The guest comes from face-centred cubic Rh. A removed host atom joins its own pure element (face-centred cubic Ir; face-centred cubic Al), so energies for different sites aren't for one equilibrium. A relaxation volume is by how much the defect would swell a free crystal, from the cell's pressure. The strain energy is roughly what that swelling would take off the solution energy, and hasn't been taken off.", "known_errors": "These solution energies haven't been checked against measurements. In tests, a final mesh 1.6 times as dense moved 9 solution energies by 0.03 eV on average (0.9% of their size, and 0.06 eV at most). Cells of twice the size moved 15 solution energies by 0.05 eV on average (1.4% of their size, and 0.19 eV at most). VASP in our DFT code's place moved 9 solution energies by 0.01 eV on average (0.3% of their size, and 0.03 eV at most).", "host": {"name": "IrAl", "structure": "CsCl type", "space_group": "Pm-3m (221)", "r²SCAN lattice constants, Å": [2.994, 2.994, 2.994], "r²SCAN bulk modulus, GPa": 250, "supercell": "108 sites, at least 12.7 Å from their images", "formation energy, eV per atom": {"r²SCAN": -1.04, "PBEsol": -0.93, "RPBE": -0.92, "optB86b-vdW": -0.93}, "r²SCAN mean Bader charges, e": {"Ir": -2.33, "Al": 2.33}}, "sites": {"on the Ir site": {"solution energy, eV": {"against pure Ir": {"r²SCAN": -0.28, "PBEsol": -0.34, "RPBE": -0.31, "optB86b-vdW": -0.31}}, "agreement": "r²SCAN, PBEsol, RPBE and optB86b-vdW put it from -0.34 to -0.28 eV, a spread of 21% of r²SCAN's value.", "in r²SCAN": {"guest's nearest atoms' distances, Å": {"Al": [2.58, 2.58, 2.58, 2.58, 2.58, 2.58, 2.58, 2.58], "Ir": [3.0, 3.0, 3.0, 3.0, 3.0, 3.0]}, "guest's Bader charge, e": -1.78, "guest's Bader volume, Å³": 20.1, "guest's moment, μB": 0.0, "relaxation volume, Å³": -0.4, "those distances in the perfect crystal, Å": {"Al": [2.59, 2.59, 2.59, 2.59, 2.59, 2.59, 2.59, 2.59], "Ir": [2.99, 2.99, 2.99, 2.99, 2.99, 2.99]}, "guest's distance from the site, Å": 0.0, "largest move of a host atom, Å": 0.01, "strain energy of the fixed cell, eV": 0.0, "atoms around the guest (x y z from it, Å)": "Al -1.49 -1.49 -1.49; Al -1.49 -1.49 1.49; Al 1.49 -1.49 -1.49; Al -1.49 1.49 -1.49; Al 1.49 1.49 1.49; Al -1.49 1.49 1.49; Al 1.49 -1.49 1.49; Al 1.49 1.49 -1.49; Ir 0.00 0.00 -3.00; Ir -3.00 0.00 0.00; Ir 3.00 0.00 0.00; Ir 0.00 3.00 0.00; Ir 0.00 0.00 3.00; Ir 0.00 -3.00 0.00"}}, "on the Al site": {"solution energy, eV": {"against pure Al": {"r²SCAN": 2.91, "PBEsol": 2.67, "RPBE": 2.48, "optB86b-vdW": 2.54}}, "agreement": "r²SCAN, PBEsol, RPBE and optB86b-vdW put it from 2.48 to 2.91 eV, a spread of 15% of r²SCAN's value.", "in r²SCAN": {"guest's nearest atoms' distances, Å": {"Ir": [2.66, 2.66, 2.66, 2.66, 2.66, 2.66, 2.66, 2.66], "Al": [2.94, 2.94, 2.94, 2.94, 2.95, 2.95]}, "guest's Bader charge, e": -0.21, "guest's Bader volume, Å³": 13.8, "guest's moment, μB": 0.31, "relaxation volume, Å³": 2.8, "those distances in the perfect crystal, Å": {"Ir": [2.59, 2.59, 2.59, 2.59, 2.59, 2.59, 2.59, 2.59], "Al": [2.99, 2.99, 2.99, 2.99, 2.99, 2.99]}, "guest's distance from the site, Å": 0.0, "largest move of a host atom, Å": 0.07, "strain energy of the fixed cell, eV": 0.0, "atoms around the guest (x y z from it, Å)": "Ir -1.53 -1.53 -1.54; Ir -1.53 1.53 -1.54; Ir 1.53 -1.53 1.54; Ir -1.53 1.53 1.54; Ir 1.53 1.53 1.54; Ir -1.53 -1.53 1.54; Ir 1.53 1.53 -1.54; Ir 1.53 -1.53 -1.54; Al 2.94 0.00 0.00; Al -2.94 0.00 0.00; Al 0.00 2.94 0.00; Al 0.00 -2.94 0.00; Al 0.00 0.00 -2.95; Al 0.00 0.00 2.95"}}}, "notes_on_the_results": {"doubts": ["In r²SCAN this ideal crystal would gain by forming vacancies at any chemical potentials, so a real one probably differs from it, and nothing is given for an equilibrium."]}, "run_times": ["r²SCAN relaxation of the perfect supercell, in our DFT code (108 atoms): 48 s on 16 vCPUs (AMD EPYC).", "r²SCAN single points at the full cutoff, on the fine mesh with a search for lower electronic states, and on the coarse mesh, in our DFT code, 3 runs (108 atoms): 36 to 54 s each on one H100.", "single points in PBEsol, RPBE, optB86b-vdW, in our DFT code, 3 runs (108 atoms): 10 to 34 s each on one H100.", "relaxations of a reference crystal or molecule in each functional, in our DFT code, 8 runs (1 to 2 atoms): 6 to 71 s each on 8 vCPUs (AMD EPYC, Intel Xeon).", "a search for single sites' forms with the learned potential PET-OMat-S 1.0, which only proposes structures, 2 runs (108 atoms): 47 s each on 4 vCPUs (AMD EPYC).", "r²SCAN relaxations of one site, in our DFT code, 2 runs (108 atoms): 132 to 135 s each on 8 vCPUs (AMD EPYC 9755)."]}